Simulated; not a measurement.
{"material": "P-3m1 Ta₂C(10-10) on R-3c Ga₂O₃(10-11)", "family": "metals on semiconductors and insulators", "design": {"substrate": "Ga2O3 R-3c", "film": "Ta2C", "fit": 1}, "method": "One abrupt interface between two stoichiometric slabs in vacuum, at 0 K, with the film strained to the substrate. Indices are on the axes of each space group's standard setting. Each crystal was relaxed beforehand in r²SCAN+rVV10 in VASP. The learned potential PET-MAD ranked its faces and endings, and with D3 chose the arrangement, and but for magnetic metals and some other magnets set the film's thinning and inner displacements and each slab's far face, which DFT holds as they are. r²SCAN+rVV10 in our DFT code (PAW, 480 eV, dipole correction) relaxed up to 6 Å on each side of the interface, and the same atoms of each slab alone, for up to three pairs of endings. The values are those of the pair with the highest work of separation less the cost of its two cuts, which is the potential's less what the bare slabs gain in DFT. Band edges are those of the unstrained bulk crystals in HSE06, plus any spin–orbit shift from r²SCAN in VASP, lined up by the atoms' potentials in each slab's middle, and followed to the interface along any field there.", "check_against_measurements": {"summary": "The barriers were compared with published measurements on 249 pairs, whatever face was measured and with a pair's two barriers related by its measured gap, and were 0.45 eV off for electrons and 0.53 for holes (root mean square), with the largest misses on wide gaps. Their differences between two substrates under one metal beat predicting none, though for electrons only narrowly without the gaps of over 5 eV, but those between two metals on one substrate didn't: they were 0.44 eV off against 0.38, though 70% of those measured at 0.2 eV or more had the right sign. The works were compared with those of 62 pairs, mostly from liquid drops on ceramics or glass and then raised by 28% (the median by which the solid metals' calculated surface energies exceed their liquids' measured surface tensions), and were 0.76 J/m² too high on average, most of all on nitrides, SiC and diamond, and their differences were worse than predicting none (1.04 against 0.54 J/m²). The dipole is unchecked. Where two metals' barriers were calculated to differ by 0.65 eV or more, the measured difference was typically a third of that, so a ranking of metals is the calculation's, and may not hold in real contacts. The 25 electron barriers that were calculated at 0.6 eV or less, with 1.5 eV or more for holes, were 0.5 eV too low on average. About a fifth of the library was added after this comparison: most of its magnets, ordered alloys and semimetals, every crystal of over 24 atoms, and those with Pr, Nd or a noble gas. Eleven electron barriers with those metals, seven of them Cr's, were then 0.77 eV off, or 0.43 without Cr on BN, which was 2.2 eV too low. Three more were stopped unfinished.", "properties": {"electron barrier": {"bar": "missed, with an error in a change of substrate of 0.63 eV, against a bar of 0.40 and 1.31 for predicting no change", "least_change_taken_as_resolved": "0.65 eV"}, "hole barrier": {"bar": "missed, with an error in a change of substrate of 0.80 eV, against a bar of 0.40 and 1.71 for predicting no change", "least_change_taken_as_resolved": "0.8 eV"}}, "failed": {"a barrier's change between two metals on one substrate": "an error of 0.44 eV, against a bar of 0.40 and 0.38 for predicting no change", "work of separation": "an error in a change of 1.04 J/m², against a bar of 0.45 and 0.54 for predicting no change"}}, "known_limit": "Against measurements of liquid metals on crystals with a gap, this method's works of separation did worse than predicting no change. They are those of ideal, clean faces, and can be many times the measured ones, above all on diamond, SiC and nitrides. Our DFT code often warns that a k-mesh, which is shifted off Γ, lacks the crystal's symmetry. For 107 bulk crystals with that warning, the HSE06 gaps were within 0.1 eV of VASP's. Its effect on the slabs is untested.", "warnings": ["Nothing tests how far the two crystals would react in time, or whether this interface could be grown. Other faces, endings or oxygen contents can give very different values."], "caution": "Some of these results are doubtful; see the notes after them.", "substrate": {"formula": "Ga2O3", "space_group": "R-3c", "lattice_lengths_A": [4.985, 4.985, 13.421], "face": "(10-11)", "cells_in_the_ending": 1, "outer_planes_before_relaxing": "O, Ga at 0.4 Å, O at 0.8 Å, Ga at 1.2 Å", "on_the_relaxed_bare_face": "each element's outermost atom lies at a depth of 0.0 Å for O and 0.7 Å for Ga", "hse06_gap_eV": 4.63, "r2scan_rvv10_gap_without_spin_orbit_coupling_eV": 3.53, "spin_orbit_coupling_included": true, "bare_ionisation_energy_eV": 9.11, "bare_electron_affinity_eV": 4.48}, "film": {"formula": "Ta2C", "space_group": "P-3m1", "lattice_lengths_A": [3.103, 3.103, 4.935], "face": "(10-10)", "cells_in_the_ending": 1, "outer_planes_before_relaxing": "Ta, Ta at 0.9 Å, C at 1.8 Å, Ta at 2.7 Å", "on_the_relaxed_bare_face": "each element's outermost atom lies at a depth of 0.0 Å for Ta and 1.6 Å for C", "note": "The lattice lengths are the unstrained crystal's, and the bare levels the strained film's.", "bare_work_function_eV": 4.36}, "fit": "3 cells of Ta₂C(10-10) on 2 of Ga₂O₃(10-11), with [0001] along [1-210], in 46.9 Å² and 135 atoms; the film is strained by +1.0% and +1.0% in the plane and −0.7% along its normal", "values": {"electron_barrier_eV": 0.35, "hole_barrier_eV": 4.29, "work_of_separation_J_per_m2": 3.59, "shortest_distance_across_A": 1.96, "interface_dipole_eV": -0.46}, "standard_errors": {"work_of_separation_J_per_m2": 0.15, "electron_barrier_eV": 0.25, "hole_barrier_eV": 0.25, "interface_dipole_eV": 0.47, "shortest_distance_across_A": 0.01}, "definitions": {"electron_barrier_eV": "The substrate's conduction edge less the Fermi level.", "hole_barrier_eV": "The Fermi level less the substrate's valence edge.", "work_of_separation_J_per_m2": "The energy to part the interface into two relaxed slabs, with the film still strained.", "shortest_distance_across_A": "The shortest distance between an atom of the substrate and one of the film.", "interface_dipole_eV": "How far joining raises the film's levels against the substrate's, from where a common vacuum level puts them.", "standard_errors": "Rough allowances for tied endings, a field in a slab, charge in r²SCAN's bands or a semimetal's gap on the k-mesh. They aren't statistical, and leave out the method's own error."}, "search": ["the learned potential PET-MAD, with D3's dispersion, relaxed 96 placings of 3 pairs of endings, and has a work of separation of 3.76 J/m² for this one", "Ga₂O₃ ends, before relaxing and in one cell of its face, in O, Ga at 0.4 Å, O at 0.8 Å, Ga at 1.2 Å", "Ta₂C ends, before relaxing and in one cell of its face, in Ta, Ta at 0.9 Å, C at 1.8 Å, Ta at 2.7 Å"], "other_endings": ["in the same DFT with Ta₂C ending in Ta, C at 0.9 Å, Ta at 1.8 Å, Ta at 2.7 Å, which ranks 0.02 J/m² behind: electron barrier 0.65 eV, hole barrier 3.98 eV, dipole −1.32 eV and work of separation 3.30 J/m², with a bare work function of 3.82 eV for Ta₂C and Ta–O nearest across (its joined cell's furthest atom, of Ga, moved 1.20 Å)", "in the same DFT with Ta₂C ending in C, Ta at 0.9 Å, Ta at 1.8 Å, C at 2.7 Å, which ranks 1.26 J/m² behind: electron barrier 1.07 eV, hole barrier 3.57 eV, dipole −0.07 eV and work of separation 2.33 J/m², with a bare work function of 5.47 eV for Ta₂C and C–O nearest across (its joined cell's furthest atom, of O, moved 0.90 Å)", "another pair of endings ties with the first, in this ranking or in the potential's alone, so its values could have come first"], "bonding": "shortest distance across 1.96 Å (Ta–O, the film's atom first); contacts within 1.17 times their covalent radii and 0.7 Å of both atoms' shortest: Ta–O 10.7 per nm² at 1.96–2.20 Å, Ta–Ga 8.5 per nm² at 2.58–3.24 Å", "structure": {"cell_A": [[4.985, 0.0, 0.0], [0.0, 9.399, 0.0], [0.0, 0.0, 46.08]], "symbols": "O Ga O Ga O O Ga O Ga O O Ga O Ga O O Ga O Ga O O Ga O Ga O O Ga O Ga O O Ga O Ga O O Ga O Ga O O Ga O Ga O O Ga O Ga O O Ga O Ga O O Ga O Ga O O Ga O Ga O O Ga O Ga O O Ga O Ga O O Ga O Ga O O Ga O Ga O O Ga O Ga O C Ta Ta C Ta Ta C Ta Ta C Ta Ta C Ta Ta C Ta Ta C Ta Ta C Ta Ta C Ta Ta C Ta Ta C Ta Ta C Ta Ta C Ta Ta C Ta Ta C Ta Ta", "substrate_atoms": 90, "positions_from_the_learned_potential_A": [[1.04, 4.53, 7.11], [2.55, 3.93, 7.86], [3.79, 2.56, 7.97], [2.79, 0.97, 8.32], [0.96, 0.72, 8.6], [1.71, 3.15, 9.42], [0.03, 2.32, 9.52], [3.58, 0.95, 10.08], [2.49, 4.29, 10.67], [4.25, 3.58, 10.86], [0.78, 1.32, 11.33], [2.5, 0.6, 11.68], [1.49, 3.94, 12.2], [0.0, 2.58, 12.58], [3.25, 1.84, 12.95], [4.23, 4.33, 13.39], [2.49, 3.58, 13.77], [0.98, 2.24, 14.2], [2.49, 0.89, 14.63], [4.23, 0.15, 15.01], [3.25, 2.64, 15.45], [0.0, 1.89, 15.82], [1.51, 0.55, 16.25], [2.49, 3.9, 16.69], [0.76, 3.16, 17.06], [4.23, 0.95, 17.5], [2.49, 0.21, 17.88], [3.47, 3.56, 18.31], [0.0, 2.22, 18.74], [1.74, 1.47, 19.12], [0.76, 3.96, 19.56], [2.48, 3.22, 19.88], [4.01, 1.86, 20.38], [2.49, 0.54, 20.77], [3.23, 4.47, 21.16], [1.71, 2.24, 21.58], [4.98, 1.52, 21.98], [3.52, 0.16, 22.42], [2.45, 3.5, 22.77], [4.13, 2.72, 23.23], [0.91, 0.57, 23.65], [4.9, 4.35, 23.81], [1.49, 3.26, 24.36], [0.64, 1.79, 25.06], [2.78, 0.63, 25.78], [3.53, 9.23, 7.11], [0.05, 8.63, 7.86], [1.29, 7.26, 7.97], [0.3, 5.67, 8.32], [3.45, 5.42, 8.6], [4.2, 7.85, 9.42], [2.52, 7.02, 9.52], [1.09, 5.65, 10.08], [4.98, 8.99, 10.67], [1.75, 8.27, 10.86], [3.27, 6.02, 11.33], [0.01, 5.3, 11.68], [3.98, 8.64, 12.2], [2.49, 7.28, 12.58], [0.76, 6.54, 12.95], [1.74, 9.03, 13.39], [0.0, 8.28, 13.77], [3.47, 6.94, 14.2], [0.0, 5.59, 14.63], [1.74, 4.85, 15.01], [0.76, 7.34, 15.45], [2.49, 6.59, 15.82], [4.01, 5.25, 16.25], [0.0, 8.6, 16.69], [3.25, 7.86, 17.06], [1.74, 5.65, 17.5], [0.0, 4.91, 17.88], [0.98, 8.26, 18.31], [2.49, 6.92, 18.74], [4.23, 6.17, 19.12], [3.25, 8.66, 19.56], [0.01, 7.94, 19.92], [1.51, 6.6, 20.4], [4.96, 5.24, 20.73], [0.79, 9.14, 21.22], [4.2, 6.98, 21.68], [2.48, 6.21, 22.0], [0.93, 4.89, 22.33], [0.02, 8.22, 22.9], [1.7, 7.42, 23.45], [3.13, 5.23, 23.64], [2.57, 9.14, 23.96], [4.07, 8.14, 24.62], [2.14, 6.2, 25.01], [0.28, 5.53, 25.2], [0.5, 2.12, 38.97], [1.55, 0.55, 38.24], [4.12, 2.12, 37.42], [0.34, 3.68, 36.48], [1.59, 2.12, 35.53], [4.04, 3.69, 34.7], [0.31, 2.12, 33.8], [1.57, 0.53, 32.91], [4.03, 2.13, 32.02], [0.31, 3.69, 31.14], [1.55, 2.1, 30.22], [4.01, 3.7, 29.39], [0.28, 2.13, 28.48], [1.46, 0.56, 27.5], [3.86, 2.14, 26.89], [0.5, 8.38, 38.97], [1.55, 6.81, 38.24], [4.12, 8.38, 37.42], [0.34, 0.55, 36.48], [1.59, 8.38, 35.53], [4.04, 0.55, 34.7], [0.31, 8.38, 33.8], [1.57, 6.8, 32.91], [4.03, 8.4, 32.02], [0.29, 0.56, 31.13], [1.55, 8.4, 30.24], [4.0, 0.53, 29.34], [0.29, 8.37, 28.41], [1.71, 6.87, 27.65], [3.97, 8.43, 26.65], [0.5, 5.25, 38.97], [1.55, 3.68, 38.24], [4.12, 5.25, 37.42], [0.34, 6.82, 36.48], [1.59, 5.25, 35.53], [4.04, 6.82, 34.7], [0.31, 5.25, 33.8], [1.57, 3.67, 32.91], [4.03, 5.27, 32.02], [0.31, 6.83, 31.13], [1.56, 5.25, 30.25], [4.04, 6.83, 29.33], [0.35, 5.28, 28.44], [1.56, 3.68, 27.62], [4.09, 5.19, 26.77]], "relaxed_positions_A": [[1.04, 4.53, 7.11], [2.55, 3.93, 7.86], [3.79, 2.56, 7.97], [2.79, 0.97, 8.32], [0.96, 0.72, 8.6], [1.71, 3.15, 9.42], [0.03, 2.32, 9.52], [3.58, 0.95, 10.08], [2.49, 4.29, 10.67], [4.25, 3.58, 10.86], [0.78, 1.32, 11.33], [2.5, 0.6, 11.68], [1.49, 3.94, 12.2], [0.0, 2.58, 12.58], [3.25, 1.84, 12.95], [4.23, 4.33, 13.39], [2.49, 3.58, 13.77], [0.98, 2.24, 14.2], [2.49, 0.89, 14.63], [4.23, 0.15, 15.01], [3.25, 2.64, 15.45], [0.0, 1.89, 15.82], [1.51, 0.55, 16.25], [2.49, 3.9, 16.69], [0.76, 3.16, 17.06], [4.23, 0.95, 17.5], [2.49, 0.21, 17.88], [3.47, 3.56, 18.31], [0.0, 2.22, 18.74], [1.74, 1.47, 19.12], [0.76, 3.96, 19.56], [2.49, 3.22, 19.91], [4.01, 1.86, 20.37], [2.5, 0.54, 20.79], [3.22, 4.49, 21.13], [1.71, 2.25, 21.56], [4.99, 1.52, 22.01], [3.52, 0.17, 22.41], [2.45, 3.51, 22.78], [4.13, 2.74, 23.18], [0.92, 0.59, 23.67], [4.9, 4.33, 23.8], [1.49, 3.27, 24.35], [0.74, 1.8, 25.15], [2.81, 0.58, 25.8], [3.53, 9.23, 7.11], [0.05, 8.63, 7.86], [1.29, 7.26, 7.97], [0.3, 5.67, 8.32], [3.45, 5.42, 8.6], [4.2, 7.85, 9.42], [2.52, 7.02, 9.52], [1.09, 5.65, 10.08], [4.98, 8.99, 10.67], [1.75, 8.27, 10.86], [3.27, 6.02, 11.33], [0.01, 5.3, 11.68], [3.98, 8.64, 12.2], [2.49, 7.28, 12.58], [0.76, 6.54, 12.95], [1.74, 9.03, 13.39], [0.0, 8.28, 13.77], [3.47, 6.94, 14.2], [0.0, 5.59, 14.63], [1.74, 4.85, 15.01], [0.76, 7.34, 15.45], [2.49, 6.59, 15.82], [4.01, 5.25, 16.25], [0.0, 8.6, 16.69], [3.25, 7.86, 17.06], [1.74, 5.65, 17.5], [0.0, 4.91, 17.88], [0.98, 8.26, 18.31], [2.49, 6.92, 18.74], [4.23, 6.17, 19.12], [3.25, 8.66, 19.56], [0.01, 7.94, 19.95], [1.51, 6.6, 20.38], [4.95, 5.25, 20.74], [0.79, 9.16, 21.22], [4.21, 7.0, 21.66], [2.48, 6.22, 22.02], [0.92, 4.89, 22.32], [0.02, 8.22, 22.93], [1.71, 7.44, 23.4], [3.11, 5.24, 23.63], [2.58, 9.15, 23.98], [4.07, 8.13, 24.61], [2.1, 6.23, 25.03], [0.24, 5.55, 25.14], [0.52, 2.06, 39.02], [1.58, 0.49, 38.29], [4.15, 2.06, 37.47], [0.37, 3.62, 36.53], [1.62, 2.06, 35.58], [4.06, 3.63, 34.75], [0.34, 2.06, 33.85], [1.6, 0.48, 32.96], [4.05, 2.08, 32.07], [0.34, 3.63, 31.19], [1.58, 2.05, 30.28], [4.05, 3.65, 29.43], [0.34, 2.06, 28.53], [1.55, 0.47, 27.56], [3.89, 2.07, 26.95], [0.52, 8.32, 39.02], [1.58, 6.76, 38.29], [4.15, 8.33, 37.47], [0.37, 0.49, 36.53], [1.62, 8.32, 35.58], [4.06, 0.49, 34.75], [0.34, 8.32, 33.85], [1.6, 6.74, 32.96], [4.05, 8.34, 32.07], [0.32, 0.5, 31.18], [1.57, 8.33, 30.28], [4.04, 0.48, 29.38], [0.32, 8.32, 28.47], [1.7, 6.78, 27.66], [4.03, 8.36, 26.66], [0.52, 5.19, 39.02], [1.58, 3.62, 38.29], [4.15, 5.19, 37.47], [0.37, 6.76, 36.53], [1.62, 5.19, 35.58], [4.06, 6.76, 34.75], [0.34, 5.19, 33.85], [1.6, 3.61, 32.96], [4.05, 5.21, 32.07], [0.32, 6.77, 31.18], [1.59, 5.19, 30.3], [4.07, 6.78, 29.38], [0.36, 5.22, 28.51], [1.6, 3.63, 27.68], [4.18, 5.2, 26.76]], "largest_force_eV_per_A": 0.077}, "notes_on_the_results": {"warnings": ["The Fermi level has reached r²SCAN's own conduction band, whose carriers hold it back, so the barriers are less sure. The edges are read just behind the relaxed atoms."]}, "run_times": ["structure search with the learned potential PET-MAD and D3 (135 atoms): 501 s on 16 vCPUs (AMD EPYC).", "r²SCAN+rVV10 potentials and edges of a bulk crystal in our DFT code (10 atoms): 5 s on 16 vCPUs (AMD EPYC).", "HSE06 band edges of a bulk crystal in our DFT code (10 atoms): 7 s on 16 vCPUs (AMD EPYC).", "r²SCAN+rVV10 relaxation of a slab in our DFT code, 7 runs (45 to 135 atoms): 41 to 883 s each on 16 vCPUs (AMD EPYC, Intel Xeon).", "r²SCAN+rVV10 single point of a slab in our DFT code, 7 runs (45 to 135 atoms): 44 to 322 s each on 16 vCPUs (AMD EPYC)."]}